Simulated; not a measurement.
{"property": "binding of a point defect to a dislocation", "host": "Al", "host_structure": "fcc", "dislocation": "1/2⟨110⟩ edge dislocation", "burgers_vector": "1/2⟨110⟩, 2.84 Å long", "line": "⟨112⟩", "glide_plane": "{111}", "defect": "Ar in place of Al", "series": ["Substitutes for Al, and its vacancy, at the 1/2⟨110⟩ edge dislocation in Al, by defect", "Ar in place of Al at the dislocations of Al, by dislocation", "Substitutional Ar at the 1/2⟨110⟩ edge dislocation in fcc elements, by host"], "definition": "The defect's energy in the perfect crystal less that at its best place found at the core, each over the same cell without it, so that a positive value means attraction. The defect is defined by the atoms added and removed, and may take any shape.", "cell": "A periodic cell of 744 atoms, 9.8 Å long along the line, has two straight dislocations of opposite sign. Each lies 25 Å from the nearest other, and the cell was strained to cancel its mean normal stresses across the line, which leaves shear stresses of up to 0.4 GPa. Like dislocations repeat every 44 Å on a glide plane, which makes a split or spread core narrower than a lone one. One dislocation takes the defect.", "method": "Plane-wave PAW DFT in our DFT code, at 0 K, with no vibrations or spin–orbit coupling. Every run has a cutoff of 330 eV (the middle of its fade, and below the program's default for many elements) and Gaussian smearing of 0.25 eV. PBEsol relaxed the structures, at its own lattice. The values in r²SCAN and RPBE are single points on those, scaled to each one's own volume. Each supercell's energy follows our DFT code's search for lower electronic states, magnetic ones included. The reference is a perfect supercell of 288 atoms with the same length along the line. Forces are under 0.02 eV/Å, with the atoms over 11 Å across the line from the defect held, on a 1×1×2 k-mesh that is shifted by a quarter step. Half-shifted meshes of 2×2×7 and 3×3×7 in the two cells, run from the same moments with no new search, change PBEsol's binding by -0.09 eV, which is added to each method's value. They also decide between places within 0.08 eV.", "search": "At the core the learned potential PET-MAD made 45 relaxations, from unlike sites and from random leaps. DFT relaxed 6 structures: the lowest of those and some sites picked for their strain or bonding. The perfect crystal was searched likewise, with 1 in DFT.", "known_errors": "This kind of calculation narrowly missed its check against measurements. r²SCAN gave 9 of 13 bindings within a factor of 1.5 (median error 18%), while H in Al, N in Fe, O in Ta and Ag in Al were 36 to 70% too weak. Differences between like cases had 13 of 16 signs right, but a median error of 53%, where 50% was allowed. That covers only the hosts Al, Fe, Ni, Cu, Ag, Ta and W. In a test with embedded-atom potentials, this cell bound a vacancy 16% more strongly in Al and 26% more strongly in Cu than a cell over twice as wide. In 5 DFT repeats, a line at least half as long again changed the binding by 0.015 eV (3%) on average. In 11 random cases, a search twice as wide and from another seed changed none by over 0.03 eV (3%). On nine bindings in Al, Cu, Mo and W, eight of them in smaller cells, r²SCAN in VASP differed by 0.012 eV (2%) on average, and by at most 0.035 eV (9%). On 27 in Al, Nb and Ta it differed by 0.029 eV (4%) on average, and most for Fe, whose moments differed too: by 0.12 eV (14%) in Ta, and by 0.23 eV in Nb, where our DFT code found no binding. In 58 tests of r²SCAN, PBEsol and RPBE on small cells, these settings gave forces within 0.5% of those at 600 eV with the default cores.", "binding_energy_eV": {"PBEsol": 1.08, "r²SCAN": 1.56, "RPBE": 1.27}, "agreement": "All find attraction. They span 0.48 eV, or 37% of their mean size.", "by_place": {"about": "PBEsol's binding at each unlike place that it relaxed, on the relaxations' mesh, plus the finer meshes' change of the best place's binding. So the other rows can be 0.1 eV off.", "columns": ["x from the core's middle (Å)", "y", "the clean site's volume (% over the crystal's)", "nearest atoms", "binding (eV)"], "rows": [[-0.8, 1.4, 7.5, "12 Al at 2.89–3.45 Å", 1.08], [2.1, 1.4, 7.9, "13 Al at 2.90–3.59 Å", 1.0], [-2.3, 1.4, 8.0, "13 Al at 2.91–3.59 Å", 0.97], [3.4, -12.7, 0.0, "12 Al at 2.95–2.98 Å", -0.05, "between the dislocations"], [4.6, -0.8, -1.9, "13 Al at 2.80–3.47 Å", -0.12], [3.3, -3.3, -2.4, "12 Al at 2.84–3.06 Å", -0.2]]}, "structures_in_PBEsol": {"about": "Of the main states. Atoms are given in Å from the guest, with z along the line, and at the core y normal to {111}. The crystal's nearest neighbours are 2.84 Å apart. A Löwdin charge depends on its basis, and suits only a comparison of the two places.", "clean_core": {"atoms_unlike_the_crystal's_by_common_neighbour_analysis_in_4.92_ang_of_line": {"hcp": 7, "other": 8}}, "at_the_core": {"ang_from_the_core's_middle": 1.6, "side": "away from the extra half-plane (stretched)", "clean_site's_Voronoi_volume_percent_over_the_crystal's": 7.5, "nearest_atoms": "12 Al at 2.89–3.45 Å", "ang_off_its_site": 0.28, "host_atoms_that_moved_over_0.3_bonds": 0, "Lowdin_charge_e": 0.27, "moment_added_to_the_cell_muB": 0.0, "atoms": ["Ar 0.00 0.00 0.00", "Al 0.02 -2.72 -0.96", "Al -0.02 2.13 -2.03", "Al 1.84 2.21 0.94", "Al -1.85 2.25 0.91", "Al -1.31 -2.52 1.50", "Al 1.36 -2.53 1.49", "Al 2.10 -0.07 -2.51", "Al -2.11 -0.04 -2.52", "Al -1.96 -0.06 2.65", "Al 1.89 -0.08 2.71", "Al 3.42 -0.04 0.10", "Al -3.45 0.02 0.05", "Al -2.60 -2.38 -0.94", "Al 2.64 -2.43 -0.96", "Al -0.02 1.99 3.22", "Al 3.13 2.24 -1.61", "Al -3.15 2.30 -1.64"]}, "in_the_perfect_crystal": {"nearest_atoms": "12 Al at 2.96–2.97 Å", "ang_off_its_site": 0.0, "host_atoms_that_moved_over_0.3_bonds": 0, "Lowdin_charge_e": 0.34, "moment_added_to_the_cell_muB": 0.0, "atoms": ["Ar 0.00 0.00 0.00", "Al 1.49 0.00 -2.55", "Al -1.49 0.00 -2.55", "Al -1.49 -0.01 2.55", "Al 1.49 0.00 2.55", "Al 1.48 -2.42 -0.85", "Al -1.48 2.42 0.85", "Al 1.49 2.42 0.85", "Al 2.97 0.00 0.00", "Al -1.49 -2.42 -0.85", "Al -2.97 0.00 0.00", "Al 0.00 2.42 -1.71", "Al 0.00 -2.42 1.71", "Al 0.00 -2.30 -3.23", "Al 0.00 2.30 3.23", "Al -2.82 2.30 -1.63", "Al 2.82 -2.30 1.63", "Al 2.82 2.31 -1.63", "Al -2.82 -2.31 1.63"]}}, "run_times": ["PBEsol relaxation of the host alone in the dipole's cell, with a search for lower electronic states, in our DFT code (744 atoms): 41 s on one H100.", "a search of a defect's sites and shapes, with the learned potential PET-MAD, 2 runs (288 to 744 atoms): 118 to 255 s each on 16 vCPUs (AMD EPYC).", "PBEsol relaxation of the defect in the dipole's cell, with a search for lower electronic states, in our DFT code, 6 runs (744 atoms): 41 to 46 s each on one H100.", "PBEsol single point of the host alone in the dipole's cell, on a finer mesh, in our DFT code (744 atoms): 31 s on one H100.", "PBEsol single point of the defect in the dipole's cell, on a finer mesh, in our DFT code, 2 runs (744 atoms): 31 s each on one H100.", "r²SCAN single point of the defect in the dipole's cell, with a search for lower electronic states, in our DFT code (744 atoms): 46 s on one H100.", "r²SCAN single point of the host alone in the dipole's cell, with a search for lower electronic states, in our DFT code (744 atoms): 47 s on one H100.", "RPBE single point of the defect in the dipole's cell, with a search for lower electronic states, in our DFT code (744 atoms): 34 s on one H100.", "RPBE single point of the host alone in the dipole's cell, with a search for lower electronic states, in our DFT code (744 atoms): 30 s on one H200.", "PBEsol relaxation of the host alone in the perfect supercell, with a search for lower electronic states, in our DFT code (288 atoms): 209 s on 8 vCPUs (AMD EPYC).", "PBEsol relaxation of the defect in the perfect supercell, with a search for lower electronic states, in our DFT code (288 atoms): 273 s on 8 vCPUs (AMD EPYC).", "PBEsol single point of the host alone in the perfect supercell, on a finer mesh, in our DFT code (288 atoms): 161 s on 32 vCPUs (AMD EPYC).", "PBEsol single point of the defect in the perfect supercell, on a finer mesh, in our DFT code (288 atoms): 367 s on 32 vCPUs (Intel Xeon).", "r²SCAN single point of the defect in the perfect supercell, with a search for lower electronic states, in our DFT code (288 atoms): 540 s on 8 vCPUs (AMD EPYC).", "r²SCAN single point of the host alone in the perfect supercell, with a search for lower electronic states, in our DFT code (288 atoms): 309 s on 8 vCPUs (AMD EPYC).", "RPBE single point of the defect in the perfect supercell, with a search for lower electronic states, in our DFT code (288 atoms): 424 s on 8 vCPUs (AMD EPYC).", "RPBE single point of the host alone in the perfect supercell, with a search for lower electronic states, in our DFT code (288 atoms): 231 s on 8 vCPUs (AMD EPYC)."]}